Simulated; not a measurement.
{"series": "Wet etching by H₂PO₄⁻, with 3 further water molecules: Si(OH)₂R–NHSiH₃", "what_changes": "the group R on the centre", "about": "These values are gathered from the members' own records, and the series may have further members that aren't given here. A pair of members is compared in the methods that have both. The methods disagree on it if two put it in opposite orders, each by more than any stated margin, and it's otherwise too close to tell if one is within that margin. Signs are counted likewise. A percentage is null where the mean size is within the margin. Agreement between methods doesn't show that they're right.", "quantities": [{"quantity": "the free-energy barrier at 25 °C, in kJ/mol, as the largest rise from the separate reactants, their complex or an intermediate", "methods_and_checks": ["Each cluster is a free molecule, whose name gives the bond that breaks after a dash, or as atoms 1 and 2 of its SMILES, and one step's rate isn't a film's etch rate. The functionals' values are def2-TZVPD single points by PySCF 2.15.1, in SMD water unless another continuum is named, on B3LYP-D4's structures, which a learned potential proposed, and with B3LYP-D4's vibrations. Any CCSD(T) is Psi4 1.11's DLPNO, with MP2's correction to the basis limit and ωB97M-V's solvation. The separate reactants are the cluster alone, and the etchant with its waters, each at 1 mol/L but for water, which is pure. Every method's barrier is along the path whose top is the lowest found by ωB97M-V, though it may start from a minimum beside that path, and every method's highest free energy is on that same path, which needn't be the lowest by the other methods. These calculations missed their check against measurements. ωB97M-V's barriers are 13 kJ/mol (17%) off on average for molecules in water, and order 49 of 53 clearly different pairs rightly, but its differences are about as far off as the measured ones are large. Against films' etch rates it's 27 kJ/mol (30%) off for Si, Ge and their compounds, and 44 (54%) too low for metals' oxides. It orders only 24 of 35 clear pairs of films rightly, and wrongly makes nitride faster than silica in dilute HF, and Ge slower than Si in H₂O₂."], "members": [{"member": "SiH(OH)₂–NHSiH₃", "note": "Associative.", "ωB97M-V": 58.0, "PBE0-D3(BJ)": 58.0, "r²SCAN-D4": 56.4, "LC-ωPBE-D3(BJ)": 54.8, "ωB97M-V in C-PCM": 59.7}, {"member": "Si(CH₃)(OH)₂–NHSiH₃", "note": "Associative.", "ωB97M-V": 64.3, "PBE0-D3(BJ)": 64.6, "r²SCAN-D4": 56.5, "LC-ωPBE-D3(BJ)": 65.3, "ωB97M-V in C-PCM": 70.8}, {"member": "Si(CH₂SiH₃)(OH)₂–NHSiH₃", "note": "Associative.", "ωB97M-V": 63.4, "PBE0-D3(BJ)": 58.5, "r²SCAN-D4": 54.3, "LC-ωPBE-D3(BJ)": 60.9, "ωB97M-V in C-PCM": 69.2}, {"member": "SiCl(OH)₂–NHSiH₃", "note": "Associative.", "ωB97M-V": 29.6, "PBE0-D3(BJ)": 21.0, "r²SCAN-D4": 17.2, "LC-ωPBE-D3(BJ)": 24.0, "ωB97M-V in C-PCM": 34.1}, {"member": "Si(OPO(OH)₂)(OH)₂–NHSiH₃", "note": "Associative.", "ωB97M-V": 34.5, "PBE0-D3(BJ)": 39.0, "r²SCAN-D4": 36.5, "LC-ωPBE-D3(BJ)": 35.7, "ωB97M-V in C-PCM": 39.6}, {"member": "Si(OSi(OH)₃)(OH)₂–NHSiH₃", "note": "Associative.", "ωB97M-V": 46.6, "PBE0-D3(BJ)": 47.2, "r²SCAN-D4": 43.4, "LC-ωPBE-D3(BJ)": 44.8, "ωB97M-V in C-PCM": 56.2}], "agreement": {"margin": 4.0, "all methods": {"on_each_member's_sign": {"agree": 6, "disagree": 0}, "on_each_pair's_order": {"agree": 11, "disagree": 0, "too_close_to_tell": 4}}, "PBE0-D3(BJ) against ωB97M-V": {"on_each_member's_sign": {"agree": 6, "disagree": 0}, "on_each_pair's_order": {"agree": 13, "disagree": 0, "too_close_to_tell": 2}, "mean_difference": -1.35, "mean_absolute_difference_as_percent_of_the_mean_size": 6.4, "mean_absolute_difference_in_changes_between_members_as_percent_of_their_mean_size": 30.3}, "r²SCAN-D4 against ωB97M-V": {"on_each_member's_sign": {"agree": 6, "disagree": 0}, "on_each_pair's_order": {"agree": 12, "disagree": 0, "too_close_to_tell": 3}, "mean_difference": -5.35, "mean_absolute_difference_as_percent_of_the_mean_size": 12.2, "mean_absolute_difference_in_changes_between_members_as_percent_of_their_mean_size": 36.5}, "LC-ωPBE-D3(BJ) against ωB97M-V": {"on_each_member's_sign": {"agree": 6, "disagree": 0}, "on_each_pair's_order": {"agree": 14, "disagree": 0, "too_close_to_tell": 1}, "mean_difference": -1.82, "mean_absolute_difference_as_percent_of_the_mean_size": 5.2, "mean_absolute_difference_in_changes_between_members_as_percent_of_their_mean_size": 17.4}, "ωB97M-V in C-PCM against ωB97M-V": {"on_each_member's_sign": {"agree": 6, "disagree": 0}, "on_each_pair's_order": {"agree": 13, "disagree": 0, "too_close_to_tell": 2}, "mean_difference": 5.53, "mean_absolute_difference_as_percent_of_the_mean_size": 11.2, "mean_absolute_difference_in_changes_between_members_as_percent_of_their_mean_size": 17.0}}}, {"quantity": "the path's highest free energy above the separate reactants at 25 °C, in kJ/mol", "methods_and_checks": ["Each cluster is a free molecule, whose name gives the bond that breaks after a dash, or as atoms 1 and 2 of its SMILES, and one step's rate isn't a film's etch rate. The functionals' values are def2-TZVPD single points by PySCF 2.15.1, in SMD water unless another continuum is named, on B3LYP-D4's structures, which a learned potential proposed, and with B3LYP-D4's vibrations. Any CCSD(T) is Psi4 1.11's DLPNO, with MP2's correction to the basis limit and ωB97M-V's solvation. The separate reactants are the cluster alone, and the etchant with its waters, each at 1 mol/L but for water, which is pure. Every method's barrier is along the path whose top is the lowest found by ωB97M-V, though it may start from a minimum beside that path, and every method's highest free energy is on that same path, which needn't be the lowest by the other methods. These calculations missed their check against measurements. ωB97M-V's barriers are 13 kJ/mol (17%) off on average for molecules in water, and order 49 of 53 clearly different pairs rightly, but its differences are about as far off as the measured ones are large. Against films' etch rates it's 27 kJ/mol (30%) off for Si, Ge and their compounds, and 44 (54%) too low for metals' oxides. It orders only 24 of 35 clear pairs of films rightly, and wrongly makes nitride faster than silica in dilute HF, and Ge slower than Si in H₂O₂."], "members": [{"member": "SiH(OH)₂–NHSiH₃", "ωB97M-V": 58.0, "PBE0-D3(BJ)": 55.8, "r²SCAN-D4": 53.5, "LC-ωPBE-D3(BJ)": 54.8, "ωB97M-V in C-PCM": 58.7}, {"member": "Si(CH₃)(OH)₂–NHSiH₃", "ωB97M-V": 64.3, "PBE0-D3(BJ)": 64.6, "r²SCAN-D4": 56.5, "LC-ωPBE-D3(BJ)": 65.3, "ωB97M-V in C-PCM": 70.8}, {"member": "Si(CH₂SiH₃)(OH)₂–NHSiH₃", "ωB97M-V": 63.4, "PBE0-D3(BJ)": 58.5, "r²SCAN-D4": 54.3, "LC-ωPBE-D3(BJ)": 60.9, "ωB97M-V in C-PCM": 69.2}, {"member": "SiCl(OH)₂–NHSiH₃", "ωB97M-V": 29.3, "PBE0-D3(BJ)": 20.6, "r²SCAN-D4": 17.1, "LC-ωPBE-D3(BJ)": 24.0, "ωB97M-V in C-PCM": 24.5}, {"member": "Si(OPO(OH)₂)(OH)₂–NHSiH₃", "ωB97M-V": -2.3, "PBE0-D3(BJ)": -7.4, "r²SCAN-D4": -11.1, "LC-ωPBE-D3(BJ)": -5.6, "ωB97M-V in C-PCM": -3.4}, {"member": "Si(OSi(OH)₃)(OH)₂–NHSiH₃", "ωB97M-V": 38.0, "PBE0-D3(BJ)": 31.4, "r²SCAN-D4": 23.1, "LC-ωPBE-D3(BJ)": 36.3, "ωB97M-V in C-PCM": 36.3}], "agreement": {"margin": 4.0, "all methods": {"on_each_member's_sign": {"agree": 5, "disagree": 0, "too_close_to_tell": 1}, "on_each_pair's_order": {"agree": 12, "disagree": 0, "too_close_to_tell": 3}}, "PBE0-D3(BJ) against ωB97M-V": {"on_each_member's_sign": {"agree": 5, "disagree": 0, "too_close_to_tell": 1}, "on_each_pair's_order": {"agree": 13, "disagree": 0, "too_close_to_tell": 2}, "mean_difference": -4.53, "mean_absolute_difference_as_percent_of_the_mean_size": 10.9, "mean_absolute_difference_in_changes_between_members_as_percent_of_their_mean_size": 12.8}, "r²SCAN-D4 against ωB97M-V": {"on_each_member's_sign": {"agree": 5, "disagree": 0, "too_close_to_tell": 1}, "on_each_pair's_order": {"agree": 12, "disagree": 0, "too_close_to_tell": 3}, "mean_difference": -9.55, "mean_absolute_difference_as_percent_of_the_mean_size": 22.4, "mean_absolute_difference_in_changes_between_members_as_percent_of_their_mean_size": 14.4}, "LC-ωPBE-D3(BJ) against ωB97M-V": {"on_each_member's_sign": {"agree": 5, "disagree": 0, "too_close_to_tell": 1}, "on_each_pair's_order": {"agree": 14, "disagree": 0, "too_close_to_tell": 1}, "mean_difference": -2.5, "mean_absolute_difference_as_percent_of_the_mean_size": 6.7, "mean_absolute_difference_in_changes_between_members_as_percent_of_their_mean_size": 8.1}, "ωB97M-V in C-PCM against ωB97M-V": {"on_each_member's_sign": {"agree": 5, "disagree": 0, "too_close_to_tell": 1}, "on_each_pair's_order": {"agree": 14, "disagree": 0, "too_close_to_tell": 1}, "mean_difference": 0.9, "mean_absolute_difference_as_percent_of_the_mean_size": 8.1, "mean_absolute_difference_in_changes_between_members_as_percent_of_their_mean_size": 17.7}}}]}